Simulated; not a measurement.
{"property": "local vibrational modes of a defect", "host": "4H-SiC", "formula": "SiC", "defect": "F on a site of C paired with Ti on a site of Si", "symbol": "F_C–Ti_Si", "charge": "+3", "space_group_of_the_host": "P6_3mc", "series": ["Local modes of F on a site of C paired with another defect, in 4H-SiC", "Local modes of F_C–Ti_Si in 4H-SiC, by charge", "Local modes of F_C–Ti_Si(+3) across hosts"], "method": "Every value is calculated by DFT, and not measured, in the plane-wave PAW program VASP 6.6.1, and is in the meta-GGA r²SCAN unless it's under another method's name. The cell has 96 sites, on the lattice of r²SCAN in our DFT code, with one mean-value k-point, a cutoff of 500 eV and the PAW files C_GW_new, F_GW_new, Si and Ti_sv_GW. Its charge has a uniform background, and its forces no correction for that. Each run began with a rough one in PBEsol, from neutral atoms, whose mismatch in charge can set off a BRMIX warning there. The form and spin that it starts from were the lowest at this charge in HSE06, in a search of many sites, shapes and spins in our DFT code, on an earlier build, in which this charge is stable for some Fermi levels. That leaves out states whose carrier spreads into the host's bands. Such a search misses a lower form in about 4% of cases. r²SCAN relaxed that start, and moved the light atom (F#1) by ±0.02 Å along three axes. The other force constants began as the perfect supercell's in r²SCAN, with guessed springs for new bonds. Those that a local mode needs were then calculated, by further moves along it, until at least 95% of it lay along calculated moves. That analysis is by our own code. To compare methods, the screened hybrid HSE06 and the GGAs PBEsol and RPBE were each set to relax the defect in that cell, and to move one light atom there along its stiffest axis. All keep that one lattice. Each method's own would change its values. There is no dispersion term, spin–orbit coupling, temperature or zero-point expansion of the lattice.", "lab_check": "For modes of heavier atoms, r²SCAN passed a check against 45 measured lines in semiconductors, with none in an oxide. It found no mode for one. Its harmonic values of the rest were 2.0% off on average and 9% at worst, and its changes between defects in one host were 8% off, with the right sign in 269 of the 270 that were over 3%. HSE06 was about 2% off, and PBEsol and RPBE 3 to 4% too low. Over both H and heavier atoms, 45 isotope shifts were 4.6% off. Most of the measured lines were read in abstracts, reviews and tables, and no mode in a gap of the host's bands was among them.", "known_error": "In 95 defects in oxides, nitrides and other crystals with wide gaps, a cell of about twice this size changed local modes by 0.5% on average and 2.6% at most, but for one that relaxed otherwise. A 2×2×2 k-mesh changed those of about 120 defects by 0.2% on average and 3% at most. Harder PAW files at 950 eV changed 115 defects' modes by 0.5% on average and 7% at most. Moving every atom changed three defects' by at most 0.2%. A mode near a band's edge can count as local in one cell and not in another, and one can be missed if it's weakly localised, above all in a gap, or if it lies mostly on a displaced neighbour. Under 1,000 cm⁻¹ HSE06's values, which come from its forces, are now and then rough. ", "definitions": "A local mode here lies outside the perfect crystal's phonon bands (over 1% above their top, or in a gap and 2.5% clear of them), and has at least 30% of its kinetic energy on the light atoms and their neighbours. The defect's other atoms may have modes of their own, which are given apart, and only where they were calculated and lie over 2% above the bands. The point group is that of the atoms within about 3 Å of the defect, to 0.05 Å. Modes that it makes degenerate are given as one, at their mean, since the cell's shape and its k-points can split them, and can lower the point group too. Wavenumbers are harmonic unless they're called anharmonic, and are for each element's commonest isotope. Whether a mode shows in infrared absorption or Raman scattering isn't calculated. A light atom's force constants and own wavenumbers are with every other atom held, along its three principal axes, and aren't lines of a spectrum. Its quartiles are those of the wavenumbers among which its kinetic energy along that axis is shared once all atoms move. Inside the host's bands these are rough, since they rest mostly on the perfect crystal's force constants, and are no sharp lines. A small v is a vacancy.", "notes": ["RPBE has no values, as by our test it relaxed to another structure, or put the unpaired electrons elsewhere."], "structure_in_r²SCAN": {"shape": "One F lies on a 4-fold site of C, with 3 Si at 1.91 to 2.37 Å and 1 Ti at 2.01 Å. One Ti lies on a 4-fold site of Si, with 3 C at 1.97 to 2.00 Å and 1 F at 2.01 Å. Those two atoms are 2.01 Å apart.", "point_group": "C1", "atoms_Å": {"F#1": "0.000 0.000 0.000", "Si#2": "-0.070 1.793 0.650", "Ti#3": "-1.593 -1.125 0.487", "Si#4": "1.775 -1.307 0.695", "Si#5": "-0.070 -0.234 -2.359"}, "largest_force_left_eV/Å": 0.007}, "electrons_in_r²SCAN": {"net_spin_μB": 0, "least_gap_within_one_spin_at_the_k_point_eV": 2.14, "energies_of_other_net_spins_above_it_unrelaxed_eV": {"2 μB": 2.19}}, "top_of_the_host's_phonon_bands_in_r²SCAN": "956 cm⁻¹, from the force constants of a perfect cell of 160 sites. Those lack the long-range field of the longest longitudinal optical waves, which may lie higher, or in a gap. Without that field a gap among the optical bands can also close, and a mode in it then isn't listed.", "local_modes": "In r²SCAN none was found about F#1, whose motion is shared among the host's own modes, or only weakly localised.", "light_atoms_in_r²SCAN": [{"atom": "F#1", "neighbours_Å": {"Si#2": 1.908, "Ti#3": 2.01, "Si#4": 2.311, "Si#5": 2.372}, "principal_axes": [{"axis": "-0.77 -0.60 0.23", "force_constant_eV/Å²": 11.2, "own_wavenumber_cm⁻¹": 400, "quartiles_cm⁻¹": [260, 430, 450]}, {"axis": "-0.23 0.59 0.77", "force_constant_eV/Å²": 3.7, "own_wavenumber_cm⁻¹": 230, "quartiles_cm⁻¹": [190, 190, 200]}, {"axis": "-0.59 0.54 -0.60", "force_constant_eV/Å²": 3.02, "own_wavenumber_cm⁻¹": 208, "quartiles_cm⁻¹": [170, 170, 170]}]}], "own_wavenumber_of_F#1_along_its_stiffest_axis": {"by_method_cm⁻¹": {"r²SCAN": 400, "HSE06": 397, "PBEsol": 382}, "methods'_range_as_%_of_their_mean": 4.5}, "bonds_by_method_Å": {"F#1–Si#2": {"r²SCAN": 1.908, "HSE06": 1.918, "PBEsol": 2.0}}, "host_crystal": {"primitive_cell_Å": ["3.0779 0.0000 0.0000", "-1.5390 2.6655 0.0000", "0.0000 0.0000 10.0772"], "supercell_matrices": {"96 sites": [[4, 2, 0], [-2, 2, 0], [1, 2, 1]]}}, "run_times": ["r²SCAN relaxation, force constants and local modes, in VASP, in the small cell (96 atoms): 1,002 s on 16 vCPUs (AMD EPYC).", "HSE06 relaxation and displacements, in VASP, in the small cell (96 atoms): 951 s on 32 vCPUs (Intel Xeon).", "PBEsol relaxation and displacements, in VASP, in the small cell (96 atoms): 297 s on 16 vCPUs (AMD EPYC).", "RPBE relaxation and displacements, in VASP, in the small cell (96 atoms): 437 s on 16 vCPUs (AMD EPYC).", "r²SCAN single point at another spin, in VASP, in the small cell (96 atoms): 190 s on 16 vCPUs (Intel Xeon)."]}